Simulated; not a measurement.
{"formula": "GdPtSbO6", "space_group": "P312", "property": "magnetic ground state among collinear orders", "method": {"name": "r²SCAN", "program": "dft", "known_error": "On compounds whose moments are Gd's in our tests, it told rightly whether a magnet has a net moment or is an antiferromagnet in 74 of 88, and gave a net moment to 14 of the 68 antiferromagnets. Its competing phases and elements may have used any of our builds. Put on one zero, their energies agreed within 0.13 meV per atom in nine of ten, but about one magnetic run in fifty ended in another state."}, "notes": ["The moments are spins alone, and a site's is that within a sphere whose radius is about 0.4 of its atom's shortest bond.", "The values with spin–orbit coupling rest on a further run, with no atom moved and the spins started along c. All the others leave it out.", "The gap in r²SCAN is typically 20 to 30% too narrow, by our tests."], "caution": "Some of these results are doubtful; see the notes after them.", "values": {"magnetic_order": "ferromagnetic", "kind_of_order_is_decided_in_this_method": false, "net_moment_μB_per_formula_unit": 7.0, "magnetisation_T": 0.69, "site_moments_μB": {"Gd": 6.87}, "with_spin_orbit": {"sizes_of_spin_moments_μB": {"Gd": 6.85}, "net_spin_moment_μB_per_formula_unit": 6.97}, "without_it_on_the_same_k_points": {"sizes_of_spin_moments_μB": {"Gd": 6.87}, "net_spin_moment_μB_per_formula_unit": 7.0}}, "structure": {"cell": {"a": 5.243, "c": 4.937}, "sites": [["Gd", "1a", 0, 0, 0], ["Pt", "1d", "1/3", "2/3", 0.5], ["Sb", "1f", "2/3", "1/3", 0.5], ["O", "6l", 0.3595, 0.0027, 0.2804]], "relaxed_in": "r²SCAN", "starting_structure": "a guess, made by putting other elements into another crystal's structure, and relaxing or resizing it with learned potentials"}, "ground_state": {"method": "r²SCAN", "program": "dft", "energy_above_hull_meV_per_atom": 0}, "notes_on_the_results": {"notes": ["The lowest orders that were compared lie within 1 meV per magnetic atom of each other, so in this method the crystal would order only below about 10 K, if at all, unless other pairs of spins couple more strongly.", "The magnetic order is undecided, since the lowest states are too close to rank with confidence. One of them has opposed spins and no net moment, and the values are for another.", "This is the lowest state found from five collinear starts. With the full k-points, and relaxed only where that promised a gain, the best other state, in which the share of Gd–Gd pairs that are opposed is all at 4.94 Å and 2/3 at 5.24 Å, lies within 0.1 meV per Gd of it. The gap depends on the order: in r²SCAN and on the same k-points, another state, with opposed spins and no net moment, has a gap that is 0.06 eV wider."]}}